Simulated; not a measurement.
{"material": "Cmc2₁ Bi₂SiO₅(110) on P-43m Cu₃NbS₄(110)", "family": "junctions of semiconductors and insulators", "design": {"substrate": "Cu3NbS4", "film": "Bi2SiO5", "fit": 1}, "method": "One abrupt interface between two stoichiometric slabs in vacuum, at 0 K, with the film strained to the substrate. Indices are on the axes of each space group's standard setting. Each crystal was relaxed beforehand in r²SCAN+rVV10 in VASP. The learned potential PET-MAD ranked its faces and endings, and with D3 chose the arrangement, and but for magnetic metals and some other magnets set the film's thinning and inner displacements and each slab's far face, which DFT holds as they are. r²SCAN+rVV10 in our DFT code (PAW, 480 eV, dipole correction) relaxed up to 6 Å on each side of the interface, and the same atoms of each slab alone, for up to three pairs of endings. The values are those of the pair with the highest work of separation less the cost of its two cuts, which is the potential's less what the bare slabs gain in DFT. That pair's bare substrate is then looked up in a table, made once beforehand, of the slabs that this library's calculations relaxed for the same cut of that face. The lowest in the same cell and on the same k-mesh is taken, unless one on another mesh, or in a smaller cell that tiles this one, is clearly lower. Any with more paired anions is passed over. The table's slab is run as it stands, in this cell and on this k-mesh, and here it's 0.22 J/m² lower than the search's own. So the work of separation, the substrate's bare levels and the dipole are that slab's. The bare film is the search's own, and may not be its lowest. The field that carries the joined cell's band edges to the interface is still fitted with the search's own slab. Band edges are those of the unstrained bulk crystals in HSE06, plus any spin–orbit shift, lined up by the atoms' potentials in each slab's middle, and followed to the interface along any field there. The spin–orbit shifts of Bi₂SiO₅ are HSE06's own, on that build. They're how far the whole zone's edges move, against the mean potential, when the coupling is turned on. The spin–orbit shifts of Cu₃NbS₄ are from r²SCAN in VASP.", "check_against_measurements": {"summary": "The valence offsets were compared with published measurements on 103 pairs, whatever face was measured, and the conduction offsets on 40, many of them derived from measured gaps. They were 0.91 and 0.93 eV off (root mean square). Half of the valence offsets were within 0.38 eV, but 19 missed by over 1 eV, and the worst by 3.9 eV. Sorted afterwards, those with a face that is said to be made neutral by a partly filled plane, or with a warning of a field, did no better than predicting no change, and those with a gap of over 6 eV were about 1.2 eV off. The work and the dipole are unchecked. About a fifth of the library was added after this comparison: most of its magnets, ordered alloys and semimetals, every crystal of over 24 atoms, and those with Pr, Nd or a noble gas.", "properties": {"valence offset": {"bar": "missed, with a mean error in a change of 0.92 eV, against a bar of 0.35 and 1.76 for predicting no change", "least_change_taken_as_resolved": "0.95 eV"}, "conduction offset": {"bar": "missed, with a mean error in a change of 0.70 eV, against a bar of 0.35 and 1.42 for predicting no change", "least_change_taken_as_resolved": "0.95 eV"}}}, "known_limit": "Our DFT code often warns that a k-mesh, which is shifted off Γ, lacks the crystal's symmetry. For 107 bulk crystals with that warning, the HSE06 gaps were within 0.1 eV of VASP's. Its effect on the slabs is untested.", "warnings": ["Nothing tests how far the two crystals would react in time, or whether this interface could be grown. Other faces, endings or oxygen contents can give very different values."], "caution": "Some of these results are doubtful; see the notes after them.", "substrate": {"formula": "Cu3NbS4", "space_group": "P-43m", "lattice_lengths_A": [5.448, 5.448, 5.448], "face": "(110)", "cells_in_the_ending": 1, "outer_planes_before_relaxing": "CuS, CuNbS₂ at 1.9 Å (the cut goes through a plane of Cu₂S₂, and leaves it partly filled, with CuS)", "on_the_relaxed_bare_face": "each element's outermost atom lies at a depth of 0.0 Å for S, 1.7 Å for Nb and 1.9 Å for Cu", "hse06_gap_eV": 2.58, "r2scan_rvv10_gap_without_spin_orbit_coupling_eV": 1.81, "spin_orbit_coupling_included": true, "bare_ionisation_energy_eV": 7.5, "bare_electron_affinity_eV": 4.92}, "film": {"formula": "Bi2SiO5", "space_group": "Cmc2_1", "lattice_lengths_A": [15.134, 5.467, 5.31], "face": "(110)", "cells_in_the_ending": 1, "outer_planes_before_relaxing": "BiO, O₃ at 1.0 Å, Si at 1.4 Å, Bi at 1.7 Å", "on_the_relaxed_bare_face": "each element's outermost atom lies at a depth of 0.0 Å for Bi, 0.5 Å for O and 1.7 Å for Si", "note": "The lattice lengths are the unstrained crystal's, and the bare levels the strained film's.", "hse06_gap_eV": 3.65, "r2scan_rvv10_gap_without_spin_orbit_coupling_eV": 3.26, "spin_orbit_coupling_included": true, "bare_ionisation_energy_eV": 6.11, "bare_electron_affinity_eV": 2.46}, "fit": "1 cell of Bi₂SiO₅(110) on 1 of Cu₃NbS₄(110), with [001] along [001], in 42.0 Å² and 104 atoms; the film is strained by +2.6% and −4.2% in the plane and +1.2% along its normal", "values": {"valence_offset_eV": -1.1, "conduction_offset_eV": -0.03, "work_of_separation_J_per_m2": 0.86, "shortest_distance_across_A": 1.91, "interface_dipole_eV": -2.49, "alignment": "between types I and II, as the two conduction edges are nearly level"}, "standard_errors": {}, "definitions": {"valence_offset_eV": "The film's valence edge less the substrate's.", "conduction_offset_eV": "The film's conduction edge less the substrate's.", "work_of_separation_J_per_m2": "The energy to part the interface into two relaxed slabs, with the film still strained.", "shortest_distance_across_A": "The shortest distance between an atom of the substrate and one of the film.", "interface_dipole_eV": "How far joining raises the film's levels against the substrate's, from where a common vacuum level puts them."}, "search": ["the learned potential PET-MAD, with D3's dispersion, relaxed 32 placings, and has a work of separation of 1.13 J/m² for this one, against its own bare slabs", "Cu₃NbS₄ ends, before relaxing and in one cell of its face, in CuS, CuNbS₂ at 1.9 Å (the cut goes through a plane of Cu₂S₂, and leaves it partly filled, with CuS)", "Bi₂SiO₅ ends, before relaxing and in one cell of its face, in BiO, O₃ at 1.0 Å, Si at 1.4 Å, Bi at 1.7 Å"], "other_endings": [], "bonding": "shortest distance across 1.91 Å (O–Cu, the film's atom first); contacts within 1.17 times their covalent radii and 0.7 Å of both atoms' shortest: O–Cu 4.8 per nm² at 1.91–2.04 Å", "structure": {"cell_A": [[5.448, 0.0, 0.0], [0.0, 7.704, 0.0], [0.0, 0.0, 53.76]], "symbols": "Cu S Cu Nb S S S Cu Cu S Cu Nb S S S Cu Cu S Cu Nb S S S Cu Cu S Cu Nb S S S Cu Cu S Cu Nb S S S Cu Bi O O O O Si Bi O O Bi Si O O O O Bi Bi O O O O Si Bi O O Bi Si O O O O Bi Bi O O O O Si Bi O O Bi Si O O O O Bi Bi O O O O Si Bi O O Bi Si O O O O Bi", "substrate_atoms": 40, "positions_from_the_learned_potential_A": [[2.97, 5.98, 7.21], [4.18, 4.19, 6.77], [0.01, 3.94, 8.69], [2.74, 3.85, 8.59], [1.4, 5.81, 8.76], [1.36, 2.04, 8.66], [4.03, 3.81, 10.51], [2.67, 1.93, 10.56], [2.77, 5.74, 10.61], [4.06, 0.0, 10.63], [0.0, 0.0, 12.51], [2.72, 0.0, 12.51], [1.39, 1.89, 12.51], [1.39, 5.82, 12.51], [4.06, 0.0, 14.4], [2.72, 5.78, 14.43], [2.72, 1.93, 14.43], [4.06, 3.85, 14.47], [0.0, 3.85, 16.36], [2.72, 3.85, 16.36], [1.39, 5.74, 16.36], [1.39, 1.96, 16.36], [4.06, 3.85, 18.25], [2.72, 1.93, 18.29], [2.72, 5.78, 18.29], [4.06, 0.0, 18.32], [0.0, 0.0, 20.21], [2.72, 0.0, 20.21], [1.39, 1.89, 20.21], [1.39, 5.82, 20.21], [4.06, 0.01, 22.1], [2.74, 5.77, 22.14], [2.74, 1.97, 22.09], [4.01, 3.87, 22.21], [5.44, 3.77, 23.99], [2.7, 3.8, 24.15], [1.31, 5.71, 23.97], [1.39, 1.94, 23.93], [4.17, 3.6, 25.9], [1.63, 5.51, 26.07], [2.22, 7.05, 46.99], [3.89, 5.8, 46.49], [3.33, 0.97, 46.53], [1.1, 0.1, 45.4], [4.03, 3.26, 45.4], [4.14, 4.83, 45.22], [2.09, 2.16, 45.22], [0.22, 5.12, 44.6], [2.95, 5.34, 44.16], [4.78, 0.02, 43.87], [1.45, 5.34, 43.49], [1.1, 6.76, 42.83], [3.03, 1.55, 43.4], [0.35, 1.7, 43.16], [1.39, 4.18, 42.4], [4.58, 3.37, 42.21], [1.85, 0.95, 41.65], [4.15, 7.55, 41.52], [3.09, 2.58, 40.69], [0.34, 2.63, 40.59], [4.16, 5.03, 40.49], [4.27, 6.6, 40.24], [1.84, 4.16, 39.92], [0.25, 6.88, 39.44], [2.98, 6.95, 39.23], [4.56, 1.96, 38.76], [1.54, 7.23, 38.44], [1.44, 1.1, 38.19], [3.07, 3.5, 38.09], [0.36, 3.55, 37.99], [1.43, 6.28, 37.16], [4.56, 5.2, 36.99], [1.83, 2.7, 36.48], [4.15, 1.63, 36.32], [3.09, 4.35, 35.49], [0.34, 4.41, 35.38], [4.16, 6.8, 35.29], [4.27, 0.67, 35.04], [1.84, 5.94, 34.72], [0.25, 0.95, 34.24], [2.98, 1.02, 34.03], [4.56, 3.74, 33.56], [1.54, 1.31, 33.23], [1.44, 2.88, 32.99], [3.07, 5.28, 32.89], [0.36, 5.33, 32.78], [1.4, 0.35, 31.95], [4.69, 7.01, 31.72], [1.88, 4.47, 31.32], [4.0, 3.35, 31.24], [3.18, 6.07, 30.12], [0.41, 6.22, 30.06], [4.21, 0.88, 30.09], [4.2, 2.46, 29.93], [2.07, 7.69, 29.25], [0.18, 2.96, 29.27], [2.88, 2.75, 28.96], [4.68, 5.57, 28.34], [1.44, 3.01, 28.19], [1.49, 4.52, 27.69], [3.58, 7.37, 27.6], [0.71, 6.88, 27.26], [1.18, 1.8, 27.17], [5.03, 0.68, 26.28]], "relaxed_positions_A": [[2.97, 5.98, 7.21], [4.18, 4.19, 6.77], [0.01, 3.94, 8.69], [2.74, 3.85, 8.59], [1.4, 5.81, 8.76], [1.36, 2.04, 8.66], [4.03, 3.81, 10.51], [2.67, 1.93, 10.56], [2.77, 5.74, 10.61], [4.06, 0.0, 10.63], [0.0, 0.0, 12.51], [2.72, 0.0, 12.51], [1.39, 1.89, 12.51], [1.39, 5.82, 12.51], [4.06, 0.0, 14.4], [2.72, 5.78, 14.43], [2.72, 1.93, 14.43], [4.06, 3.85, 14.47], [0.0, 3.85, 16.36], [2.72, 3.85, 16.36], [1.39, 5.74, 16.36], [1.39, 1.96, 16.36], [4.06, 3.85, 18.25], [2.72, 1.93, 18.29], [2.72, 5.78, 18.29], [4.06, 0.0, 18.32], [0.0, 0.0, 20.21], [2.72, 0.0, 20.21], [1.39, 1.89, 20.21], [1.39, 5.82, 20.21], [4.07, 0.01, 22.1], [2.75, 5.77, 22.14], [2.74, 1.98, 22.09], [4.01, 3.87, 22.19], [5.43, 3.76, 23.97], [2.7, 3.81, 24.15], [1.32, 5.71, 23.97], [1.4, 1.94, 23.92], [4.18, 3.62, 25.9], [1.6, 5.48, 26.08], [2.22, 7.04, 46.99], [3.9, 5.79, 46.49], [3.34, 0.96, 46.53], [1.11, 0.1, 45.4], [4.04, 3.26, 45.4], [4.15, 4.83, 45.22], [2.1, 2.16, 45.22], [0.22, 5.11, 44.6], [2.96, 5.33, 44.16], [4.78, 0.02, 43.87], [1.46, 5.34, 43.49], [1.11, 6.75, 42.83], [3.04, 1.54, 43.39], [0.35, 1.7, 43.16], [1.4, 4.17, 42.4], [4.59, 3.36, 42.21], [1.86, 0.94, 41.65], [4.16, 7.55, 41.52], [3.09, 2.57, 40.69], [0.35, 2.62, 40.58], [4.17, 5.02, 40.49], [4.27, 6.59, 40.24], [1.84, 4.16, 39.92], [0.26, 6.87, 39.44], [2.98, 6.95, 39.23], [4.57, 1.96, 38.76], [1.55, 7.23, 38.44], [1.44, 1.1, 38.19], [3.07, 3.5, 38.09], [0.37, 3.55, 37.98], [1.43, 6.27, 37.16], [4.56, 5.2, 36.99], [1.84, 2.7, 36.48], [4.16, 1.62, 36.31], [3.09, 4.35, 35.49], [0.35, 4.4, 35.38], [4.17, 6.8, 35.29], [4.27, 0.67, 35.04], [1.84, 5.93, 34.71], [0.26, 0.95, 34.24], [2.98, 1.02, 34.03], [4.57, 3.74, 33.56], [1.55, 1.3, 33.23], [1.44, 2.87, 32.98], [3.07, 5.28, 32.89], [0.37, 5.32, 32.78], [1.41, 0.34, 31.95], [4.68, 6.99, 31.75], [1.88, 4.47, 31.31], [4.02, 3.39, 31.23], [3.17, 6.08, 30.16], [0.4, 6.22, 30.08], [4.17, 0.89, 30.15], [4.2, 2.47, 29.94], [2.07, 7.71, 29.31], [0.18, 2.93, 29.27], [2.88, 2.75, 28.96], [4.68, 5.58, 28.37], [1.44, 3.01, 28.19], [1.48, 4.52, 27.72], [3.6, 7.42, 27.66], [0.7, 6.86, 27.26], [1.18, 1.8, 27.18], [5.03, 0.66, 26.3]], "largest_force_eV_per_A": 0.065}, "notes_on_the_results": {"warnings": ["Cu₃NbS₄'s bare levels, and so the dipole, are those of its partly filled plane, and may be far from a real surface's. So may the line-up, where the crystals hardly bond.", "The crystals have begun to react or mix, and the values include that. These atoms have lost at least half of their shortest bonds to their own crystal, and are bonded to the other: 1 Cu of Cu₃NbS₄ (from S to O).", "Alone, the slab of Cu₃NbS₄ has rearranged, moving an atom of Cu by 4.0 Å. Its bare levels are that slab's, and the work is measured against it.", "The method joins the film to the table's slab again only where under 0.5 J/m² of work is left, so this joined cell is the search's own, and may not be the lowest. A lower one would have a higher work, and could have another line-up and dipole.", "The comparison with measurements had each search's own bare slabs and joined cell, so it doesn't test a work that is found this way.", "The comparison with measurements had no search of the whole zone, and took every spin–orbit shift from r²SCAN, so it doesn't test how the edges of Bi₂SiO₅ are found here."]}, "run_times": ["structure search with the learned potential PET-MAD and D3 (104 atoms): 415 s on 16 vCPUs (AMD EPYC).", "r²SCAN+rVV10 potentials and edges of a bulk crystal in our DFT code, 2 runs (8 to 16 atoms): 6 to 8 s each on 16 vCPUs (AMD EPYC, Intel Xeon).", "HSE06 band edges of a bulk crystal in our DFT code, 2 runs (8 to 16 atoms): 21 to 28 s each on 16 vCPUs (AMD EPYC).", "r²SCAN+rVV10 relaxation of a slab in our DFT code, 3 runs (40 to 104 atoms): 33 to 242 s each on 16 vCPUs (AMD EPYC, Intel Xeon).", "r²SCAN+rVV10 single point of a slab in our DFT code, 3 runs (40 to 104 atoms): 26 to 187 s each on 16 vCPUs (AMD EPYC, Intel Xeon).", "r²SCAN+rVV10 single point of the table's slab in our DFT code (40 atoms): 36 s on 16 vCPUs (AMD EPYC).", "HSE06 band edges of Cu₃NbS₄, at listed points and over the zone, in our DFT code (8 atoms): 17 s on 16 vCPUs (AMD EPYC).", "HSE06 band edges of Bi₂SiO₅, at listed points and over the zone, in our DFT code (16 atoms): 19 s on 16 vCPUs (AMD EPYC).", "HSE06 band edges of Bi₂SiO₅ over the zone, without and with spin–orbit coupling, each started from r²SCAN, in our DFT code (16 atoms): 125 s on 16 vCPUs (Intel Xeon)."]}